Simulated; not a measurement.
{"formula": "Fr2MnTe2S6", "space_group": "P-3c1", "property": "Bader charges", "method": {"name": "r²SCAN+rVV10, with Bader's analysis of the density", "program": "our DFT code", "known_error": "In our tests on over 100 crystals, our DFT code's and VASP's mean charges of an element differed by 0.01 e in the median, and by about 0.3 e at most, in perchlorates, where our DFT code's match a calculation with all the electrons."}, "notes": ["A Bader charge is not an oxidation state: in a salt it's usually smaller, and in an alloy it also counts how the atoms share the space.", "Our own script averages the atoms' charges, and gives any maximum of the density on a bond between two like atoms of a non-metal or metalloid to those atoms.", "The values leave out spin–orbit coupling.", "The remaining notes are on the crystal's structure and ground state.", "Nearly all the compounds of Fr from which the hull is built are copies of like elements' compounds, so a missing competing phase is likelier than usual.", "Without a U, the gap in r²SCAN+rVV10 of a compound with moments on an open d shell can be several times too narrow.", "r²SCAN+rVV10 can choose the wrong magnetic order, or give one to a crystal that really has none."], "caution": "The crystal's structure or ground state is in some doubt; see the notes after the results.", "values": {"mean_charges_e": {"Fr": 0.83, "Mn": 1.3, "Te": 1.12, "S": -0.87}, "mean_basin_volumes_Å3": {"Fr": 41.4, "Mn": 11.8, "Te": 25.8, "S": 31.3}}, "structure": {"cell": {"a": 6.971, "c": 16.161}, "sites": [["Fr", "4d", "1/3", "2/3", 0.2049], ["Mn", "2b", 0, 0, 0], ["Te", "4d", "1/3", "2/3", 0.4625], ["S", "12g", 0.1167, 0.3224, 0.396]], "relaxed_in": "r²SCAN+rVV10", "starting_structure": "a guess, made by putting other elements into another crystal's structure, with its cell estimated from like compounds, by learned potentials and a fit to DFT's volumes"}, "ground_state": {"method": "r²SCAN+rVV10", "program": "our DFT code", "energy_above_hull_meV_per_atom": 9, "magnetic_order": "antiferromagnetic"}, "notes_on_the_results": {"notes": ["The remaining notes are on the crystal's structure and ground state.", "A non-collinear magnetic order, of which none was calculated, is likely to be lower."]}, "run_times": {"this_property": ["Our DFT code, r²SCAN+rVV10 single point with Bader charges (44 atoms, 36 k-points, spin-polarised): 3.4 min on 16 vCPUs (Intel Xeon)."]}}